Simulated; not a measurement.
{"reaction": "Ru(CH2CHCHCH2)(CO)2 + SiH2Cl2 → Ru(CH2CHCHCH2)(SiH2Cl)Cl(CO)2", "what": "Oxidative addition in the gas: the metal inserts into the Si–Cl bond of SiH2Cl2.", "abbreviations": {"CH2CHCHCH2": "butadiene"}, "about": "One reaction of two uncharged molecules in the gas. The first is a precursor for atomic layer or chemical vapour deposition, a fragment of one or the product of its earlier exchanges, and the other a co-reactant, etchant, by-product or radical that it may meet. Such reactions run where doses overlap, and are only analogues of those on a surface. The reaction was listed by rule, so the same pair may react faster in another way, and its molecules may never have been made. Each is taken as a monomer, though some, such as BH3 and many of Al's, dimerise. Formulas show which atoms are joined, and no multiple bonds.", "method": {"program": "PySCF 2.15.1, in Gaussian basis sets with density fitting. Elements beyond Kr have scalar-relativistic core potentials, and lighter ones no relativity.", "search": "The learned potential OrbMol-v2 searched each molecule's shapes, conformers and spins. It sought the path from random guesses with the bonds half made, and by drawing the free molecules together, and followed each saddle down on both sides. Isomers of one complex are taken to interconvert freely.", "structures": "The lowest few forms of each molecule and the lowest path's saddles were relaxed in ωB97X-D3(BJ), in def2-TZVP with def2-SVP on C and H. So were that path's intermediates, and the reactants' complex and the deepest one where the potential binds them by over 34 kJ/mol, in one whole spin. That functional also gave the harmonic vibrations (by finite differences), the dipoles, the Mayer bond orders and the Hirshfeld charges, whose free atoms are spherical, spin-restricted Hartree–Fock ones.", "energies": "Single points on those structures in def2-TZVPD, with no counterpoise correction. ωB97M-V is the main method, and each molecule has the spin that is lowest in it. Open shells are unrestricted, and so is a singlet saddle, pair's complex or molecule with a partly filled d shell, where ωB97X-D3(BJ) finds that lower. Those states were tested for stability only in that functional, from which the others start. The d⁰ molecules of Cr, Ru and Os were tested too, unless a doubt says otherwise, but are taken as open shells only where all four functionals prefer that by 8 kJ/mol or more, since exact exchange favours it. Other singlet molecules are restricted and untested. r²SCAN has no exact exchange, and usually puts barriers too low. Spin–orbit coupling is left out, but for the levels of free O, OH and halogen atoms, which are from separate first-order PBE0 runs in our DFT code.", "thermal_terms": "Ideal gases at 1 bar, of rigid rotors with unscaled harmonic vibrations, each in one conformer. The entropy of modes under about 100 cm⁻¹ is damped by Grimme's formula. All the methods share these terms.", "rates": "Transition-state theory from the free reactants over each saddle, with Eckart's tunnelling. That is in series with their meeting, as hard spheres 5 Å across, and with the products' parting, by detailed balance with such a meeting (or for a single product, with its falling apart at kT/h). They're forward rates, in the limit of high pressure, with any complex in a steady state. An error of 10 kJ/mol changes one eightfold at 300 °C. The shared entropies' error can be tenfold too, and isn't in the spread."}, "known_errors": ["Against measurements on small molecules, ωB97M-V missed three of our five marks. Its reaction enthalpies are off by 7 kJ/mol on average (8%) in 27 cases with no transition metal, which passed, and by 20 (24%) in 14 with one, which missed. Its 16 rates of abstraction are off threefold on average, which passed. Its 12 other rates are off twentyfold, and their changes between like cases by 106%, which missed. The worst are its only two of transition metals: Ti(NMe2)4 with NH3 is ten million times too slow, for no known reason, and Fe(CO)4 with H2, which changes spin, 20,000 times too fast. Its 20 activation energies are off by 7 kJ/mol (42%), which missed. In that order CCSD(T), which lacks that Ti case, is off by 6%, 16%, elevenfold, eightfold and 21%. Four more cases have no calculated rate. Nearly all the rates are of silanes and germanes, and none is of Mo, W, Ru, Rh or Ir, nor of an exchange between centres, a silylation, an addition to an oxo or a transfer of O.", "In 47 random cases with a rate, most of them small, a separate search from other random starts gave one over ten times higher in 1 (2%), by 300,000 times, and over ten times lower in 2.", "DFT refines only the potential's lowest saddle for a stage, unless that fails. "], "molecules": {"Ru(CH2CHCHCH2)(CO)2": {"spin": "singlet", "charges_e": ["Ru +0.31"], "dipole_D": 2.43, "symmetry_number": 1}, "SiH2Cl2": {"spin": "singlet", "reacting_bonds": ["Si–Cl 2.04 Å, order 1.18"], "charges_e": ["Si +0.35"], "dipole_D": 1.23, "symmetry_number": 2}, "Ru(CH2CHCHCH2)(SiH2Cl)Cl(CO)2": {"search": "This form is from a further search, which started from a minimum that was met in seeking a path to it. It's 3 kJ/mol under the first search's in ωB97M-V, from which the path was sought.", "spin": "singlet", "reacting_bonds": ["Ru–Si 2.36 Å, order 0.84", "Ru–Cl 2.44 Å, order 0.78"], "charges_e": ["Ru +0.26"], "dipole_D": 6.41, "symmetry_number": 1}}, "the_parted_bond_in_the_product": "Si–Cl 2.84 Å, order 0.12", "reaction_enthalpy_at_298_K_kJ_mol": {"ωB97M-V": -63.8, "PW6B95-D3(BJ)": -57.2, "PBE0-D3(BJ)": -56.8, "r²SCAN-D4": -54.6, "range": "9.2 kJ/mol, 16% of their mean size", "signs": "agree"}, "of_which_zero_point_kJ_mol": 5.0, "reaction_entropy_at_298_K_J_mol_K": -173.1, "ωB97M-V_reaction_free_energy_at_1_bar_kJ_mol": {"100 °C": 1.3, "200 °C": 19.0, "300 °C": 36.5, "400 °C": 53.8}, "paths": [{"whole_spin": "singlet", "tries": 200, "path": "The lowest found. A lower one may exist.", "stages": [{"saddle_between": "the reactants' complex and the product, by descents on the potential, whose saddle is like this one", "imaginary_mode_cm-1": "107i", "enthalpy_over_the_free_reactants_at_298_K_kJ_mol": {"ωB97M-V": -16.4, "PW6B95-D3(BJ)": -15.1, "PBE0-D3(BJ)": -16.9, "r²SCAN-D4": -10.8, "range": "6.1 kJ/mol, 41% of their mean size", "signs": "agree"}, "of_which_zero_point_kJ_mol": 5.5, "entropy_at_298_K_J_mol_K": -197.0, "parting": ["Si–Cl 2.17 Å, order 0.85"], "forming": ["Ru–Si 2.68 Å, order 0.35", "Ru–Cl 2.46 Å, order 0.48"], "charge_on_the_first_reactants_atoms_e": 0.14, "structure_Å": "Ru 0.00 0.00 0.00; C 0.24 -1.56 -1.43; H -0.73 -1.96 -1.74; H 0.94 -1.43 -2.26; C 0.80 -1.97 -0.17; H 1.87 -2.16 -0.03; C -0.07 -1.94 0.96; H 0.34 -2.09 1.97; C -1.41 -1.50 0.74; H -2.01 -1.28 1.63; H -1.98 -1.90 -0.10; C -1.39 0.96 -0.97; O -2.22 1.45 -1.59; C 1.44 0.97 -0.78; O 2.29 1.49 -1.34; Cl 1.78 0.14 4.08; Si 1.70 0.45 2.02; H 2.44 -0.76 1.63; H 2.47 1.65 1.68; Cl -0.29 1.32 2.06"}]}], "rates": {"°C": [100, 200, 300, 400], "log10_rate_constant_cm3_per_molecule_and_s": {"ωB97M-V": [-14.5, -14.8, -15.0, -15.1], "PW6B95-D3(BJ)": [-14.7, -15.0, -15.1, -15.2], "PBE0-D3(BJ)": [-14.4, -14.8, -15.0, -15.1], "r²SCAN-D4": [-15.2, -15.4, -15.5, -15.6], "range": [0.8, 0.6, 0.5, 0.5]}, "ωB97M-V_log10_chance_per_collision": [-4.9, -5.3, -5.5, -5.7], "ωB97M-V_limited_at_300_°C_by": "a saddle", "ωB97M-V_tunnelling_factor_at_the_highest_saddle": [1.0, 1.0, 1.0, 1.0]}, "doubts": ["A single product has to lose its energy in collisions, so at a reactor's low pressure the rate can be far lower, or the product may fall apart in another way.", "Some of these results are doubtful; see the notes after them."], "notes_on_the_results": {"doubts": ["Its highest saddle lies below the free reactants in electronic energy, where transition-state theory overstates the rate. No barrier was sought on the way into the complex before it."]}, "run_times": ["search over shapes, conformers and spins, with the learned potential OrbMol-v2, 3 runs (5 to 20 atoms): 13 to 169 s each on 4 vCPUs (AMD EPYC, Intel Xeon).", "ωB97X-D3(BJ) relaxations and vibrations, and single points in four functionals, in PySCF (15 atoms): 1,144 s on 8 vCPUs (AMD EPYC).", "ωB97X-D3(BJ) relaxations and vibrations, and single points in four functionals, in PySCF (5 atoms): 66 s on 4 vCPUs (AMD EPYC).", "ωB97X-D3(BJ) relaxations and vibrations, and single points in four functionals, in PySCF, 2 runs (20 atoms): 2,286 to 4,933 s each on 16 vCPUs (AMD EPYC).", "search for a reaction's path, with the learned potential OrbMol-v2, 2 runs (20 atoms): 575 to 765 s each on 16 vCPUs (AMD EPYC, Intel Xeon).", "ωB97X-D3(BJ) saddle search and vibrations, and single points in four functionals, in PySCF (20 atoms): 2,058 s on 16 vCPUs (Intel Xeon).", "ωB97X-D3(BJ) relaxation of a complex, in PySCF (20 atoms): 1,337 s on 16 vCPUs (AMD EPYC)."]}